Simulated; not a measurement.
{"formula": "LiSc(CN2)2", "space_group": "Pbcn", "property": "effective masses", "method": {"name": "r²SCAN without spin–orbit coupling or phonons, as the bare bands' conductivity masses, averaged over each edge's carriers at 300 K", "program": "The DFT code and BoltzTraP2 26.3.1", "known_error": "In our tests against HSE06 with spin–orbit coupling, r²SCAN's mean masses were 8% off for the electrons of 12 semiconductors and 13% off for the holes of nine, which were mostly too light."}, "notes": ["A carrier's mass is the harmonic mean over directions.", "The distance to the next band is the least at one k-point, among the states within 0.1 eV of the edge.", "Coordinates of k are in the reciprocal axes of the conventional cell.", "The remaining notes are on the crystal's structure and ground state.", "The gap in r²SCAN is typically 20 to 30% too narrow, by our tests."], "structure": {"cell": {"a": 9.603, "b": 6.65, "c": 5.756}, "sites": [["Li", "4c", 0, 0.1138, 0.25], ["Sc", "4c", 0, 0.6324, 0.25], ["C", "8d", 0.2511, 0.1205, 0.5843], ["N", "8d", 0.1255, 0.1315, 0.5963], ["N", "8d", 0.1208, 0.3918, 0.072]], "relaxed_in": "r²SCAN", "starting_structure": "a guess, made by putting other elements into another crystal's structure, and relaxing or resizing it with learned potentials"}, "values": {"electron_mass_mₑ": 2.1, "electron_masses_by_direction_mₑ": {"along a": 0.92, "along c": 5.8, "along b": 5.9}, "electron_density_of_states_mass_mₑ": 4.6, "effective_density_of_conduction_states_at_300_K_per_cm3": 2.5e+20, "conduction_bottom_at": "near k = (0.28, 0, 0)", "distance_to_the_next_conduction_band_eV": 0.0, "hole_mass_mₑ": 1.3, "hole_masses_by_direction_mₑ": {"along a": 1.1, "along c": 1.4, "along b": 1.4}, "hole_density_of_states_mass_mₑ": 2.0, "effective_density_of_valence_states_at_300_K_per_cm3": 6.9e+19, "valence_top_at": "Γ", "distance_to_the_next_valence_band_eV": 0.0}, "ground_state": {"method": "r²SCAN", "program": "dft", "energy_above_hull_meV_per_atom": 0, "magnetic_order": "none"}, "notes_on_the_results": {"notes": ["Two bands meet at the valence top, to within 5 meV."]}, "run_times": {"this_property": ["r²SCAN single point with band energies, 6 runs (32 atoms, 24 k-points): from 7 s (bands at 36 k-points) to 55 s (bands at 218 k-points) on 16 vCPUs, summing to 2.7 min.", "r²SCAN single point with band energies (32 atoms, 24 k-points, bands at 1 k-point): 10 s on 4 vCPUs (Intel Xeon).", "BoltzTraP2, band interpolation and Boltzmann transport (32 atoms, 8 bands, 715 irreducible k-points): 18 s on 4 vCPUs (AMD EPYC).", "Together these used 45 vCPU-minutes."]}}